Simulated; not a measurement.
{"formula": "Mg2Rh5B3", "space_group": "P4/mbm", "property": "plasma frequency and Fermi velocity", "method": {"name": "r²SCAN", "program": "The DFT code and BoltzTraP2 26.3.1", "known_error": "In our tests on 28 metals, its plasma frequencies missed the measured ones by 13% in the median and were mostly too high, most of all in the magnets Fe and FeSn, at 1.7 and 2.6 times the measured."}, "notes": ["BoltzTraP2 interpolated the bands from 597 irreducible k-points. The sums over the Fermi surface are at 300 K, without spin–orbit coupling. The plasma frequency is Drude's, unscreened. All electrons are taken to have one mean free path λ, which isn't calculated. Correlations that make electrons heavier are left out."], "structure": {"cell": {"a": 9.062, "c": 2.836}, "sites": [["Mg", "4g", 0.174, 0.674, 0], ["Rh", "2c", 0, 0.5, 0.5], ["Rh", "8j", 0.07, 0.2011, 0.5], ["B", "2a", 0, 0, 0], ["B", "4g", 0.3697, 0.8697, 0]], "relaxed_in": "r²SCAN", "starting_structure": "a guess, made by putting other elements into another crystal's structure, and relaxing or resizing it with learned potentials"}, "values": {"plasma_frequency_eV": 4.13, "rms_fermi_velocity_1e5_m_per_s": 5.45, "resistivity_times_mean_free_path_1e-16_ohm_m2": 17.1, "lowest_plasma_frequency_eV": 3.56, "highest_plasma_frequency_eV": 5.09, "resistivity_times_mean_free_path_along_best_axis_1e-16_ohm_m2": 11.7, "resistivity_times_mean_free_path_along_worst_axis_1e-16_ohm_m2": 22.2}, "ground_state": {"method": "r²SCAN", "program": "dft", "energy_above_hull_meV_per_atom": 0, "magnetic_order": "none"}, "notes_on_the_results": {"notes": ["The plasma frequency is 3.56 eV in the ab plane and 5.09 along c, with a root mean square of 4.13. On their own k-mesh, these sums have 0.26 states per eV and atom at the Fermi level.", "The resistivity times λ is 22.2 × 10⁻¹⁶ Ω m² in the ab plane and 11.7 along c, with a harmonic mean of 17.1."]}, "run_times": {"this_property": ["r²SCAN single point with band energies, 7 runs (20 atoms, 180 k-points): from 22 s (bands at 102 k-points) to 53 s (bands at 597 k-points) on 16 vCPUs (Intel Xeon), summing to 4.7 min.", "BoltzTraP2, band interpolation and Boltzmann transport, 4 runs (20 atoms, 11 bands): from 6 s (102 irreducible k-points) to 10 s (597 irreducible k-points) on 4 vCPUs (AMD EPYC), summing to 30 s.", "Together these used 77 vCPU-minutes."]}}